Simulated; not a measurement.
{"series": "Diffusion of the Ir interstitial along interfaces of IrAl (CsCl type)", "what_changes": "the liner or cap", "about": "These values are gathered from the members' own records, and the series may have further members that aren't given here. A pair of members is compared in the methods that have both. The methods disagree on it if two put it in opposite orders, each by more than any stated margin, and it's otherwise too close to tell if one is within that margin. Signs are counted likewise. A percentage is null where the mean size is within the margin. Agreement between methods doesn't show that they're right.", "quantities": [{"quantity": "migration barrier in the easiest direction, in eV", "methods_and_checks": ["r²SCAN forms and saddles in the DFT code, from a learned potential's search, with the other methods as single points on those structures, scaled to their own lattices. They're at 0 K, with one defect in a small periodic cell. Each migration barrier counts from the lowest state in its own cell, so an interface that binds the mover can have a higher one than the crystal and still carry more. A migration barrier leaves out the cost of forming the defect. Antisites weren't sought beside a guest, while one of the host's own defects stands for any small group that was found with that atom less or more. Guests weren't tried inside the liner or cap. This sort missed its lab check, of activation energies along wires' interfaces. Differences between liners or caps were off by 0.39 eV, or 128% of their measured size. Real liners and caps are often amorphous, and ours are crystals."], "members": [{"member": "coincidence interface of IrAl(110) with O-terminated α-quartz SiO2(0001)", "note": "For the Ir interstitial, at the interface: the host can rebuild around it into a structure that is 0.47 eV lower in r²SCAN, at the relaxations' settings. That was set aside, so its forms here are only metastable, and a route through rebuilt ones might have a lower top. The clean interface already has Ir on sites of the crystal's Al (1.3 to 1.4 Å from the plane). Sites here are named by their atoms in the clean cell. So a guest or vacancy in such an atom's place is really on the other sublattice, and its binding includes that antisite's removal, while the other element in its place restores the crystal's order.", "r²SCAN": 1.54, "PBEsol": 1.64, "RPBE": 1.04}, {"member": "coincidence interface of IrAl(110) with Ta-terminated WC-type TaN(0001)", "note": "For the Ir interstitial, at the interface: its route along [001] passes a form with an atom on another element's site, and such routes weren't sought systematically. For the Ir interstitial, at the interface: its highest hop along [001] moves 4 atoms at once, by 7.9 Å in all, in a cell only 9.9 Å wide, so its barrier may depend on that width.", "r²SCAN": 1.74, "PBEsol": 1.53, "RPBE": 1.46}], "agreement": {"margin": 0.05, "all methods": {"on_each_member's_sign": {"agree": 2, "disagree": 0}, "on_each_pair's_order": {"agree": 0, "disagree": 1}}, "PBEsol against r²SCAN": {"on_each_member's_sign": {"agree": 2, "disagree": 0}, "on_each_pair's_order": {"agree": 0, "disagree": 1}, "mean_difference": -0.055, "mean_absolute_difference_as_percent_of_the_mean_size": 9.5, "mean_absolute_difference_in_changes_between_members_as_percent_of_their_mean_size": 155.0}, "RPBE against r²SCAN": {"on_each_member's_sign": {"agree": 2, "disagree": 0}, "on_each_pair's_order": {"agree": 1, "disagree": 0}, "mean_difference": -0.39, "mean_absolute_difference_as_percent_of_the_mean_size": 23.8, "mean_absolute_difference_in_changes_between_members_as_percent_of_their_mean_size": 110.0}}}, {"quantity": "segregation energy of the lowest state, in eV (negative where it's bound)", "methods_and_checks": ["r²SCAN forms and saddles in the DFT code, from a learned potential's search, with the other methods as single points on those structures, scaled to their own lattices. They're at 0 K, with one defect in a small periodic cell. Each migration barrier counts from the lowest state in its own cell, so an interface that binds the mover can have a higher one than the crystal and still carry more. A migration barrier leaves out the cost of forming the defect. Antisites weren't sought beside a guest, while one of the host's own defects stands for any small group that was found with that atom less or more. Guests weren't tried inside the liner or cap. This sort missed its lab check, of activation energies along wires' interfaces. Differences between liners or caps were off by 0.39 eV, or 128% of their measured size. Real liners and caps are often amorphous, and ours are crystals. The perfect crystal's energy, from which a segregation energy counts, is corrected to a cell of 432 sites, by r²SCAN's change there, in every method. "], "members": [{"member": "coincidence interface of IrAl(110) with O-terminated α-quartz SiO2(0001)", "note": "For the Ir interstitial, at the interface: the host can rebuild around it into a structure that is 0.47 eV lower in r²SCAN, at the relaxations' settings. That was set aside, so its forms here are only metastable, and a route through rebuilt ones might have a lower top. The clean interface already has Ir on sites of the crystal's Al (1.3 to 1.4 Å from the plane). Sites here are named by their atoms in the clean cell. So a guest or vacancy in such an atom's place is really on the other sublattice, and its binding includes that antisite's removal, while the other element in its place restores the crystal's order.", "r²SCAN": -6.78, "PBEsol": -6.46, "RPBE": -5.46}, {"member": "coincidence interface of IrAl(110) with Ta-terminated WC-type TaN(0001)", "note": "For the Ir interstitial, at the interface: its route along [001] passes a form with an atom on another element's site, and such routes weren't sought systematically. For the Ir interstitial, at the interface: its highest hop along [001] moves 4 atoms at once, by 7.9 Å in all, in a cell only 9.9 Å wide, so its barrier may depend on that width.", "r²SCAN": -3.41, "PBEsol": -3.24, "RPBE": -2.94}], "agreement": {"margin": 0.05, "all methods": {"on_each_member's_sign": {"agree": 2, "disagree": 0}, "on_each_pair's_order": {"agree": 1, "disagree": 0}}, "PBEsol against r²SCAN": {"on_each_member's_sign": {"agree": 2, "disagree": 0}, "on_each_pair's_order": {"agree": 1, "disagree": 0}, "mean_difference": 0.245, "mean_absolute_difference_as_percent_of_the_mean_size": 4.8, "mean_absolute_difference_in_changes_between_members_as_percent_of_their_mean_size": 4.5}, "RPBE against r²SCAN": {"on_each_member's_sign": {"agree": 2, "disagree": 0}, "on_each_pair's_order": {"agree": 1, "disagree": 0}, "mean_difference": 0.895, "mean_absolute_difference_as_percent_of_the_mean_size": 17.6, "mean_absolute_difference_in_changes_between_members_as_percent_of_their_mean_size": 25.2}}}, {"quantity": "migration barrier in the easiest direction less the perfect crystal's, in eV", "methods_and_checks": ["r²SCAN forms and saddles in the DFT code, from a learned potential's search, with the other methods as single points on those structures, scaled to their own lattices. They're at 0 K, with one defect in a small periodic cell. Each migration barrier counts from the lowest state in its own cell, so an interface that binds the mover can have a higher one than the crystal and still carry more. A migration barrier leaves out the cost of forming the defect. Antisites weren't sought beside a guest, while one of the host's own defects stands for any small group that was found with that atom less or more. Guests weren't tried inside the liner or cap. This sort missed its lab check, of activation energies along wires' interfaces. Differences between liners or caps were off by 0.39 eV, or 128% of their measured size. Real liners and caps are often amorphous, and ours are crystals."], "members": [{"member": "coincidence interface of IrAl(110) with O-terminated α-quartz SiO2(0001)", "note": "For the Ir interstitial, at the interface: the host can rebuild around it into a structure that is 0.47 eV lower in r²SCAN, at the relaxations' settings. That was set aside, so its forms here are only metastable, and a route through rebuilt ones might have a lower top. The clean interface already has Ir on sites of the crystal's Al (1.3 to 1.4 Å from the plane). Sites here are named by their atoms in the clean cell. So a guest or vacancy in such an atom's place is really on the other sublattice, and its binding includes that antisite's removal, while the other element in its place restores the crystal's order.", "r²SCAN": 0.89, "PBEsol": 1.03, "RPBE": 0.47}, {"member": "coincidence interface of IrAl(110) with Ta-terminated WC-type TaN(0001)", "note": "For the Ir interstitial, at the interface: its route along [001] passes a form with an atom on another element's site, and such routes weren't sought systematically. For the Ir interstitial, at the interface: its highest hop along [001] moves 4 atoms at once, by 7.9 Å in all, in a cell only 9.9 Å wide, so its barrier may depend on that width.", "r²SCAN": 1.08, "PBEsol": 0.91, "RPBE": 0.89}], "agreement": {"margin": 0.05, "all methods": {"on_each_member's_sign": {"agree": 2, "disagree": 0}, "on_each_pair's_order": {"agree": 0, "disagree": 1}}, "PBEsol against r²SCAN": {"on_each_member's_sign": {"agree": 2, "disagree": 0}, "on_each_pair's_order": {"agree": 0, "disagree": 1}, "mean_difference": -0.015, "mean_absolute_difference_as_percent_of_the_mean_size": 15.7, "mean_absolute_difference_in_changes_between_members_as_percent_of_their_mean_size": 163.2}, "RPBE against r²SCAN": {"on_each_member's_sign": {"agree": 2, "disagree": 0}, "on_each_pair's_order": {"agree": 1, "disagree": 0}, "mean_difference": -0.305, "mean_absolute_difference_as_percent_of_the_mean_size": 31.0, "mean_absolute_difference_in_changes_between_members_as_percent_of_their_mean_size": 121.1}}}, {"quantity": "activation energy of that mover's dilute flux in the easiest direction less the perfect crystal's, in eV (with the segregation energy counted)", "methods_and_checks": ["r²SCAN forms and saddles in the DFT code, from a learned potential's search, with the other methods as single points on those structures, scaled to their own lattices. They're at 0 K, with one defect in a small periodic cell. Each migration barrier counts from the lowest state in its own cell, so an interface that binds the mover can have a higher one than the crystal and still carry more. A migration barrier leaves out the cost of forming the defect. Antisites weren't sought beside a guest, while one of the host's own defects stands for any small group that was found with that atom less or more. Guests weren't tried inside the liner or cap. This sort missed its lab check, of activation energies along wires' interfaces. Differences between liners or caps were off by 0.39 eV, or 128% of their measured size. Real liners and caps are often amorphous, and ours are crystals. The perfect crystal's energy, from which a segregation energy counts, is corrected to a cell of 432 sites, by r²SCAN's change there, in every method. "], "members": [{"member": "coincidence interface of IrAl(110) with O-terminated α-quartz SiO2(0001)", "note": "For the Ir interstitial, at the interface: the host can rebuild around it into a structure that is 0.47 eV lower in r²SCAN, at the relaxations' settings. That was set aside, so its forms here are only metastable, and a route through rebuilt ones might have a lower top. The clean interface already has Ir on sites of the crystal's Al (1.3 to 1.4 Å from the plane). Sites here are named by their atoms in the clean cell. So a guest or vacancy in such an atom's place is really on the other sublattice, and its binding includes that antisite's removal, while the other element in its place restores the crystal's order.", "r²SCAN": -5.89, "PBEsol": -5.43, "RPBE": -4.99}, {"member": "coincidence interface of IrAl(110) with Ta-terminated WC-type TaN(0001)", "note": "For the Ir interstitial, at the interface: its route along [001] passes a form with an atom on another element's site, and such routes weren't sought systematically. For the Ir interstitial, at the interface: its highest hop along [001] moves 4 atoms at once, by 7.9 Å in all, in a cell only 9.9 Å wide, so its barrier may depend on that width.", "r²SCAN": -2.33, "PBEsol": -2.33, "RPBE": -2.05}], "agreement": {"margin": 0.05, "all methods": {"on_each_member's_sign": {"agree": 2, "disagree": 0}, "on_each_pair's_order": {"agree": 1, "disagree": 0}}, "PBEsol against r²SCAN": {"on_each_member's_sign": {"agree": 2, "disagree": 0}, "on_each_pair's_order": {"agree": 1, "disagree": 0}, "mean_difference": 0.23, "mean_absolute_difference_as_percent_of_the_mean_size": 5.6, "mean_absolute_difference_in_changes_between_members_as_percent_of_their_mean_size": 12.9}, "RPBE against r²SCAN": {"on_each_member's_sign": {"agree": 2, "disagree": 0}, "on_each_pair's_order": {"agree": 1, "disagree": 0}, "mean_difference": 0.59, "mean_absolute_difference_as_percent_of_the_mean_size": 14.4, "mean_absolute_difference_in_changes_between_members_as_percent_of_their_mean_size": 17.4}}}]}